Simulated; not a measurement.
{"material": "P2₁/c Ag₂SiS₃(10-1) on P2₁/m PbTi₃O₇(001)", "family": "junctions of semiconductors and insulators", "design": {"substrate": "PbTi3O7", "film": "Ag2SiS3", "fit": 1}, "method": "One abrupt interface between two stoichiometric slabs in vacuum, at 0 K, with the film strained to the substrate. Indices are on the axes of each space group's standard setting. Each crystal was relaxed beforehand in r²SCAN+rVV10 in VASP. The learned potential PET-MAD ranked its faces and endings, and with D3 chose the arrangement, and but for magnetic metals and some other magnets set the film's thinning and inner displacements and each slab's far face, which DFT holds as they are. r²SCAN+rVV10 in our DFT code (PAW, 480 eV, dipole correction) relaxed up to 6 Å on each side of the interface, and the same atoms of each slab alone, for up to three pairs of endings. The values are those of the pair with the highest work of separation less the cost of its two cuts, which is the potential's less what the bare slabs gain in DFT. Band edges are those of the unstrained bulk crystals in HSE06, plus any spin–orbit shift from r²SCAN in VASP, lined up by the atoms' potentials in each slab's middle, and followed to the interface along any field there.", "check_against_measurements": {"summary": "The valence offsets were compared with published measurements on 103 pairs, whatever face was measured, and the conduction offsets on 40, many of them derived from measured gaps. They were 0.91 and 0.93 eV off (root mean square). Half of the valence offsets were within 0.38 eV, but 19 missed by over 1 eV, and the worst by 3.9 eV. Sorted afterwards, those with a face that is said to be made neutral by a partly filled plane, or with a warning of a field, did no better than predicting no change, and those with a gap of over 6 eV were about 1.2 eV off. The work and the dipole are unchecked. About a fifth of the library was added after this comparison: most of its magnets, ordered alloys and semimetals, every crystal of over 24 atoms, and those with Pr, Nd or a noble gas.", "properties": {"valence offset": {"bar": "missed, with a mean error in a change of 0.92 eV, against a bar of 0.35 and 1.76 for predicting no change", "least_change_taken_as_resolved": "0.95 eV"}, "conduction offset": {"bar": "missed, with a mean error in a change of 0.70 eV, against a bar of 0.35 and 1.42 for predicting no change", "least_change_taken_as_resolved": "0.95 eV"}}}, "warnings": ["Nothing tests how far the two crystals would react in time, or whether this interface could be grown. Other faces, endings or oxygen contents can give very different values."], "caution": "Some of these results are doubtful; see the notes after them.", "substrate": {"formula": "PbTi3O7", "space_group": "P2_1/m", "lattice_lengths_A": [6.585, 3.808, 10.722], "face": "(001)", "cells_in_the_ending": 1, "outer_planes_before_relaxing": "O, TiO at 0.8 Å, O at 1.0 Å, Ti at 1.6 Å", "on_the_relaxed_bare_face": "each element's outermost atom lies at a depth of 0.0 Å for O, 0.7 Å for Ti and 5.8 Å for Pb", "hse06_gap_eV": 3.29, "r2scan_rvv10_gap_without_spin_orbit_coupling_eV": 2.32, "spin_orbit_coupling_included": true, "bare_ionisation_energy_eV": 7.19, "bare_electron_affinity_eV": 3.9}, "film": {"formula": "Ag2SiS3", "space_group": "P2_1/c", "lattice_lengths_A": [6.587, 6.612, 13.043], "face": "(10-1)", "cells_in_the_ending": 1, "outer_planes_before_relaxing": "Ag, S₂ at 0.7 Å, SiS at 1.4 Å, Ag₂ at 2.5 Å (the cut goes through a plane of S₃, and leaves it partly filled, with S₂)", "on_the_relaxed_bare_face": "each element's outermost atom lies at a depth of 0.0 Å for S, 0.1 Å for Ag and 0.8 Å for Si", "note": "The lattice lengths are the unstrained crystal's, and the bare levels the strained film's.", "hse06_gap_eV": 2.51, "r2scan_rvv10_gap_without_spin_orbit_coupling_eV": 1.82, "spin_orbit_coupling_included": true, "bare_ionisation_energy_eV": 6.51, "bare_electron_affinity_eV": 4.01}, "fit": "1 cell of Ag₂SiS₃(10-1) on 3 of PbTi₃O₇(001), with [010] along [100], in 75.2 Å² and 204 atoms; the film is strained by −0.4% and −1.0% in the plane and +0.9% along its normal", "values": {"valence_offset_eV": 0.21, "conduction_offset_eV": -0.57, "work_of_separation_J_per_m2": 0.44, "shortest_distance_across_A": 2.38, "interface_dipole_eV": -0.47, "alignment": "straddling (type I), with the lower conduction edge in Ag₂SiS₃ and the higher valence edge in Ag₂SiS₃"}, "standard_errors": {}, "definitions": {"valence_offset_eV": "The film's valence edge less the substrate's.", "conduction_offset_eV": "The film's conduction edge less the substrate's.", "work_of_separation_J_per_m2": "The energy to part the interface into two relaxed slabs, with the film still strained.", "shortest_distance_across_A": "The shortest distance between an atom of the substrate and one of the film.", "interface_dipole_eV": "How far joining raises the film's levels against the substrate's, from where a common vacuum level puts them."}, "search": ["the learned potential PET-MAD, with D3's dispersion, relaxed 32 placings of 2 pairs of endings, and has a work of separation of 0.44 J/m² for this one", "PbTi₃O₇ ends, before relaxing and in one cell of its face, in O, TiO at 0.8 Å, O at 1.0 Å, Ti at 1.6 Å", "Ag₂SiS₃ ends, before relaxing and in one cell of its face, in Ag, S₂ at 0.7 Å, SiS at 1.4 Å, Ag₂ at 2.5 Å (the cut goes through a plane of S₃, and leaves it partly filled, with S₂)"], "other_endings": ["in the same DFT with PbTi₃O₇ ending in PbO, TiO at 0.9 Å, O at 1.3 Å, O₂ at 2.5 Å, which ranks 0.06 J/m² behind: valence offset +0.04 eV, conduction offset −0.74 eV, dipole +0.46 eV and work of separation 0.38 J/m², with a bare ionisation energy of 6.09 eV for PbTi₃O₇ and Ag–O nearest across (its joined cell's furthest atom, of Pb, moved 0.84 Å)"], "bonding": "shortest distance across 2.38 Å (Ag–O, the film's atom first); contacts within 1.17 times their covalent radii and 0.7 Å of both atoms' shortest: Ag–O 2.7 per nm² at 2.38–2.44 Å, S–Ti 2.7 per nm² at 2.64–2.65 Å", "structure": {"cell_A": [[0.0, 6.585, 0.0], [-11.424, 0.0, 0.0], [0.0, 0.0, 56.0]], "symbols": "O Pb Ti O O O O Ti Pb O O Ti O O Ti O O Ti O O Ti O O Pb Ti O O O O Ti Pb O O Ti O O Ti O O Ti O O Ti O O Pb Ti O O O O Ti Pb O O Ti O O Ti O O Ti O O Ti O O Pb Ti O O O O Ti Pb O O Ti O O Ti O O Ti O O Ti O O Pb Ti O O O O Ti Pb O O Ti O O Ti O O Ti O O Ti O O Pb Ti O O O O Ti Pb O O Ti O O Ti O O Ti O O Ti O Ag S S S Si Ag Ag Ag Si S S S S S S Si Ag Ag Ag Ag Si S S S S S S Si Ag Ag Ag Ag Si S S S S S S Si Ag Ag Ag Ag Si S S S S S S Si Ag Ag Ag Ag Si S S S S S S Si Ag Ag Ag Si S S S Ag", "substrate_atoms": 132, "positions_from_the_learned_potential_A": [[-4.76, 1.17, 6.74], [-6.67, 2.67, 6.99], [-4.76, 6.39, 7.94], [-6.67, 6.57, 8.23], [-4.76, 4.56, 7.9], [-6.67, 2.52, 9.3], [-4.76, 0.56, 9.76], [-6.67, 0.78, 10.03], [-4.76, 3.82, 10.15], [-6.67, 5.47, 10.75], [-6.67, 1.13, 11.92], [-6.66, 5.73, 12.54], [-6.66, 3.81, 12.83], [-4.76, 5.81, 12.95], [-6.66, 2.18, 13.51], [-4.76, 1.92, 13.97], [-6.66, 0.09, 14.42], [-4.76, 6.42, 14.88], [-6.66, 2.79, 15.45], [-4.76, 4.78, 15.56], [-4.76, 2.87, 15.85], [-4.76, 0.89, 16.48], [-4.76, 3.15, 17.65], [-6.66, 4.88, 17.9], [-4.76, 1.28, 18.43], [-6.66, 1.48, 18.72], [-4.76, 6.07, 18.92], [-6.66, 4.05, 20.09], [-4.76, 2.05, 20.29], [-6.66, 2.26, 20.58], [-4.76, 5.24, 21.11], [-6.66, 0.38, 21.36], [-6.65, 2.62, 22.53], [-6.64, 0.64, 23.17], [-6.71, 5.3, 23.38], [-4.76, 0.64, 23.62], [-6.7, 3.7, 24.07], [-4.76, 3.59, 24.47], [-6.64, 1.54, 25.04], [-4.76, 1.19, 25.64], [-6.68, 4.27, 26.01], [-4.76, 6.2, 26.43], [-4.77, 4.24, 26.23], [-4.75, 2.56, 26.94], [-0.95, 1.17, 6.74], [-2.86, 2.67, 6.99], [-0.96, 6.39, 7.94], [-2.86, 6.57, 8.23], [-0.95, 4.56, 7.9], [-2.86, 2.52, 9.3], [-0.96, 0.56, 9.76], [-2.86, 0.78, 10.03], [-0.95, 3.82, 10.15], [-2.86, 5.47, 10.75], [-2.86, 1.13, 11.92], [-2.86, 5.73, 12.54], [-2.86, 3.81, 12.83], [-0.95, 5.81, 12.95], [-2.86, 2.18, 13.51], [-0.95, 1.92, 13.97], [-2.86, 0.09, 14.42], [-0.95, 6.42, 14.88], [-2.86, 2.79, 15.45], [-0.95, 4.78, 15.56], [-0.95, 2.87, 15.85], [-0.95, 0.89, 16.48], [-0.95, 3.15, 17.65], [-2.86, 4.88, 17.9], [-0.95, 1.28, 18.43], [-2.86, 1.48, 18.72], [-0.95, 6.07, 18.92], [-2.86, 4.05, 20.09], [-0.95, 2.05, 20.29], [-2.86, 2.26, 20.58], [-0.95, 5.24, 21.11], [-2.86, 0.38, 21.36], [-2.87, 2.62, 22.53], [-2.86, 0.64, 23.17], [-2.82, 5.3, 23.37], [-0.96, 0.71, 23.56], [-2.83, 3.7, 24.06], [-0.95, 3.5, 24.51], [-2.88, 1.54, 25.04], [-0.96, 1.23, 25.53], [-2.84, 4.29, 25.99], [-0.9, 6.22, 26.26], [-0.97, 4.2, 26.36], [-0.95, 2.47, 26.93], [-8.57, 1.17, 6.74], [-10.48, 2.67, 6.99], [-8.57, 6.39, 7.94], [-10.48, 6.57, 8.23], [-8.57, 4.56, 7.9], [-10.48, 2.52, 9.3], [-8.57, 0.56, 9.76], [-10.47, 0.78, 10.03], [-8.57, 3.82, 10.15], [-10.48, 5.47, 10.75], [-10.47, 1.13, 11.92], [-10.47, 5.73, 12.54], [-10.47, 3.81, 12.83], [-8.57, 5.81, 12.95], [-10.47, 2.18, 13.51], [-8.57, 1.92, 13.97], [-10.47, 0.09, 14.42], [-8.57, 6.42, 14.88], [-10.47, 2.79, 15.45], [-8.57, 4.78, 15.56], [-8.57, 2.87, 15.85], [-8.57, 0.89, 16.48], [-8.57, 3.15, 17.65], [-10.47, 4.88, 17.9], [-8.57, 1.28, 18.43], [-10.47, 1.48, 18.72], [-8.57, 6.07, 18.92], [-10.47, 4.05, 20.09], [-8.57, 2.05, 20.29], [-10.47, 2.26, 20.58], [-8.57, 5.24, 21.11], [-10.47, 0.38, 21.36], [-10.48, 2.63, 22.52], [-10.46, 0.64, 23.16], [-10.47, 5.32, 23.41], [-8.56, 0.71, 23.55], [-10.47, 3.69, 24.09], [-8.58, 3.49, 24.52], [-10.47, 1.55, 25.01], [-8.55, 1.22, 25.52], [-10.47, 4.24, 26.03], [-8.59, 6.2, 26.23], [-8.57, 4.17, 26.39], [-8.57, 2.44, 26.94], [-6.46, 3.27, 49.12], [-7.42, 1.06, 49.18], [-3.94, 1.73, 49.26], [-5.02, 5.09, 48.55], [-5.49, 0.65, 48.45], [-2.95, 2.61, 47.2], [-7.92, 2.15, 46.87], [-1.12, 5.06, 46.1], [-5.28, 5.08, 46.4], [-5.55, 0.62, 46.21], [-1.4, 0.97, 46.01], [-9.46, 0.45, 45.84], [-6.97, 4.08, 45.64], [-3.54, 4.37, 45.43], [-10.72, 3.7, 45.17], [-11.03, 1.53, 45.07], [-4.23, 2.07, 44.66], [-8.25, 5.75, 44.04], [-2.34, 6.29, 43.87], [-6.48, 3.38, 43.23], [-10.97, 3.65, 42.98], [-11.23, 1.5, 42.88], [-7.01, 0.98, 42.65], [-3.53, 1.35, 42.42], [-1.23, 4.65, 42.28], [-9.18, 4.25, 42.07], [-4.93, 4.79, 41.83], [-5.23, 0.36, 41.73], [-9.71, 0.05, 41.49], [-2.33, 2.86, 40.75], [-8.0, 2.41, 40.65], [-0.62, 5.22, 39.9], [-5.09, 4.91, 39.67], [-5.39, 0.48, 39.56], [-1.15, 1.03, 39.32], [-9.09, 0.62, 39.11], [-6.8, 3.92, 38.97], [-3.32, 4.29, 38.74], [-10.51, 3.77, 38.51], [-10.78, 1.62, 38.41], [-3.84, 1.89, 38.17], [-7.9, 5.7, 37.42], [-2.15, 6.16, 37.34], [-6.2, 3.38, 36.58], [-10.69, 3.65, 36.34], [-10.96, 1.5, 36.24], [-6.74, 0.98, 36.0], [-3.25, 1.35, 35.78], [-0.96, 4.65, 35.64], [-8.9, 4.25, 35.43], [-4.65, 4.79, 35.19], [-4.96, 0.36, 35.08], [-9.43, 0.05, 34.85], [-2.18, 3.01, 34.22], [-7.63, 2.49, 34.03], [-0.28, 5.37, 33.39], [-4.87, 4.82, 33.0], [-5.18, 0.4, 32.89], [-0.91, 1.11, 32.67], [-8.89, 0.8, 32.48], [-6.42, 3.72, 32.2], [-3.07, 4.27, 32.07], [-10.4, 3.91, 31.84], [-10.57, 1.76, 31.68], [-3.35, 1.77, 31.96], [-7.98, 5.41, 31.28], [-1.67, 6.1, 30.89], [-10.58, 3.87, 29.65], [-10.75, 1.72, 29.56], [-0.92, 4.77, 28.96], [-8.82, 4.75, 28.95], [-10.43, 6.57, 27.78]], "relaxed_positions_A": [[-4.76, 1.17, 6.74], [-6.67, 2.67, 6.99], [-4.76, 6.39, 7.94], [-6.67, 6.57, 8.23], [-4.76, 4.56, 7.9], [-6.67, 2.52, 9.3], [-4.76, 0.56, 9.76], [-6.67, 0.78, 10.03], [-4.76, 3.82, 10.15], [-6.67, 5.47, 10.75], [-6.67, 1.13, 11.92], [-6.66, 5.73, 12.54], [-6.66, 3.81, 12.83], [-4.76, 5.81, 12.95], [-6.66, 2.18, 13.51], [-4.76, 1.92, 13.97], [-6.66, 0.09, 14.42], [-4.76, 6.42, 14.88], [-6.66, 2.79, 15.45], [-4.76, 4.78, 15.56], [-4.76, 2.87, 15.85], [-4.76, 0.89, 16.48], [-4.76, 3.15, 17.65], [-6.66, 4.88, 17.9], [-4.76, 1.28, 18.43], [-6.66, 1.48, 18.72], [-4.76, 6.07, 18.92], [-6.66, 4.05, 20.09], [-4.76, 2.05, 20.29], [-6.66, 2.26, 20.58], [-4.76, 5.24, 21.11], [-6.66, 0.38, 21.36], [-6.65, 2.62, 22.53], [-6.65, 0.66, 23.17], [-6.7, 5.31, 23.39], [-4.76, 0.65, 23.64], [-6.71, 3.7, 24.08], [-4.76, 3.59, 24.49], [-6.64, 1.55, 25.04], [-4.76, 1.19, 25.64], [-6.69, 4.27, 26.02], [-4.76, 6.2, 26.44], [-4.77, 4.23, 26.25], [-4.75, 2.55, 26.95], [-0.95, 1.17, 6.74], [-2.86, 2.67, 6.99], [-0.96, 6.39, 7.94], [-2.86, 6.57, 8.23], [-0.95, 4.56, 7.9], [-2.86, 2.52, 9.3], [-0.96, 0.56, 9.76], [-2.86, 0.78, 10.03], [-0.95, 3.82, 10.15], [-2.86, 5.47, 10.75], [-2.86, 1.13, 11.92], [-2.86, 5.73, 12.54], [-2.86, 3.81, 12.83], [-0.95, 5.81, 12.95], [-2.86, 2.18, 13.51], [-0.95, 1.92, 13.97], [-2.86, 0.09, 14.42], [-0.95, 6.42, 14.88], [-2.86, 2.79, 15.45], [-0.95, 4.78, 15.56], [-0.95, 2.87, 15.85], [-0.95, 0.89, 16.48], [-0.95, 3.15, 17.65], [-2.86, 4.88, 17.9], [-0.95, 1.28, 18.43], [-2.86, 1.48, 18.72], [-0.95, 6.07, 18.92], [-2.86, 4.05, 20.09], [-0.95, 2.05, 20.29], [-2.86, 2.26, 20.58], [-0.95, 5.24, 21.11], [-2.86, 0.38, 21.36], [-2.87, 2.61, 22.53], [-2.87, 0.66, 23.17], [-2.82, 5.31, 23.38], [-0.96, 0.71, 23.57], [-2.82, 3.71, 24.07], [-0.95, 3.5, 24.53], [-2.87, 1.54, 25.05], [-0.96, 1.23, 25.54], [-2.84, 4.29, 26.0], [-0.88, 6.22, 26.3], [-0.97, 4.19, 26.39], [-0.93, 2.45, 26.94], [-8.57, 1.17, 6.74], [-10.48, 2.67, 6.99], [-8.57, 6.39, 7.94], [-10.48, 6.57, 8.23], [-8.57, 4.56, 7.9], [-10.48, 2.52, 9.3], [-8.57, 0.56, 9.76], [-10.47, 0.78, 10.03], [-8.57, 3.82, 10.15], [-10.48, 5.47, 10.75], [-10.47, 1.13, 11.92], [-10.47, 5.73, 12.54], [-10.47, 3.81, 12.83], [-8.57, 5.81, 12.95], [-10.47, 2.18, 13.51], [-8.57, 1.92, 13.97], [-10.47, 0.09, 14.42], [-8.57, 6.42, 14.88], [-10.47, 2.79, 15.45], [-8.57, 4.78, 15.56], [-8.57, 2.87, 15.85], [-8.57, 0.89, 16.48], [-8.57, 3.15, 17.65], [-10.47, 4.88, 17.9], [-8.57, 1.28, 18.43], [-10.47, 1.48, 18.72], [-8.57, 6.07, 18.92], [-10.47, 4.05, 20.09], [-8.57, 2.05, 20.29], [-10.47, 2.26, 20.58], [-8.57, 5.24, 21.11], [-10.47, 0.38, 21.36], [-10.47, 2.63, 22.53], [-10.47, 0.66, 23.17], [-10.47, 5.32, 23.42], [-8.56, 0.72, 23.56], [-10.47, 3.7, 24.09], [-8.58, 3.49, 24.54], [-10.47, 1.56, 25.01], [-8.55, 1.23, 25.53], [-10.48, 4.24, 26.04], [-8.6, 6.21, 26.24], [-8.57, 4.17, 26.41], [-8.58, 2.44, 26.95], [-6.49, 3.3, 49.14], [-7.45, 1.09, 49.19], [-3.97, 1.76, 49.27], [-5.04, 5.12, 48.56], [-5.52, 0.68, 48.46], [-2.98, 2.64, 47.22], [-7.95, 2.18, 46.88], [-1.15, 5.09, 46.11], [-5.3, 5.11, 46.42], [-5.57, 0.64, 46.23], [-1.43, 1.0, 46.02], [-9.49, 0.48, 45.85], [-7.0, 4.11, 45.65], [-3.56, 4.4, 45.44], [-10.75, 3.73, 45.18], [-11.05, 1.56, 45.08], [-4.26, 2.1, 44.67], [-8.28, 5.78, 44.06], [-2.37, 6.32, 43.89], [-6.51, 3.41, 43.24], [-10.99, 3.68, 43.0], [-11.26, 1.53, 42.89], [-7.04, 1.01, 42.66], [-3.55, 1.38, 42.44], [-1.26, 4.68, 42.3], [-9.2, 4.28, 42.08], [-4.96, 4.82, 41.85], [-5.26, 0.39, 41.74], [-9.73, 0.08, 41.5], [-2.35, 2.89, 40.76], [-8.03, 2.44, 40.66], [-0.64, 5.25, 39.91], [-5.12, 4.94, 39.68], [-5.42, 0.51, 39.57], [-1.17, 1.06, 39.34], [-9.12, 0.65, 39.12], [-6.82, 3.95, 38.98], [-3.35, 4.32, 38.76], [-10.54, 3.8, 38.52], [-10.81, 1.65, 38.42], [-3.86, 1.92, 38.18], [-7.93, 5.73, 37.43], [-2.17, 6.18, 37.35], [-6.23, 3.41, 36.6], [-10.72, 3.68, 36.35], [-10.98, 1.53, 36.25], [-6.76, 1.01, 36.02], [-3.28, 1.38, 35.79], [-0.98, 4.68, 35.65], [-8.93, 4.28, 35.44], [-4.68, 4.82, 35.2], [-4.98, 0.39, 35.1], [-9.46, 0.08, 34.86], [-2.15, 2.99, 34.22], [-7.64, 2.55, 34.03], [-0.41, 5.34, 33.35], [-4.86, 4.85, 33.01], [-5.19, 0.43, 32.9], [-0.93, 1.13, 32.64], [-8.88, 0.81, 32.52], [-6.4, 3.74, 32.19], [-3.03, 4.32, 32.1], [-10.4, 3.94, 31.86], [-10.55, 1.78, 31.7], [-3.39, 1.83, 31.94], [-8.0, 5.41, 31.31], [-1.57, 6.2, 30.79], [-10.61, 3.88, 29.67], [-10.61, 1.72, 29.58], [-1.02, 4.65, 29.0], [-8.89, 4.83, 28.95], [-10.46, 6.62, 27.76]], "largest_force_eV_per_A": 0.041}, "notes_on_the_results": {"warnings": ["Ag₂SiS₃'s bare levels, and so the dipole, are those of its partly filled plane, and may be far from a real surface's. So may the line-up, where the crystals hardly bond.", "The joined cell has rearranged, moving an atom of Ag in Ag₂SiS₃ by 1.4 Å, and another search could end elsewhere."]}, "run_times": ["structure search with the learned potential PET-MAD and D3 (204 atoms): 386 s on 16 vCPUs (Intel Xeon).", "r²SCAN+rVV10 potentials and edges of a bulk crystal in our DFT code, 2 runs (22 to 24 atoms): 13 to 18 s each on 16 vCPUs (AMD EPYC).", "HSE06 band edges of a bulk crystal in our DFT code, 2 runs (22 to 24 atoms): 10 to 30 s each on 60 vCPUs (AMD EPYC).", "r²SCAN+rVV10 relaxation of a slab in our DFT code, 5 runs (72 to 204 atoms): 105 to 1,934 s each on 16 vCPUs (AMD EPYC, Intel Xeon).", "r²SCAN+rVV10 single point of a slab in our DFT code, 5 runs (72 to 204 atoms): 36 to 608 s each on 16 vCPUs (AMD EPYC, Intel Xeon)."]}